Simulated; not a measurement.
{"material": "perovskite CaTiO₃ with 6 Nd for Ca and 6 Al for Ti in 8 formula units, with its cations in a quasi-random order, stress-free", "wanted": "its energy against competing phases", "series": ["perovskite CaTiO₃ with 6 M for Ca and 6 Al for Ti in 8 formula units, with its cations in a quasi-random order, stress-free: M changes", "perovskite ATiO₃ with 6 Nd for A and 6 Al for Ti in 8 formula units, with its cations in a quasi-random order, stress-free: A changes", "perovskite CaTiO₃ with n times 1 Nd for Ca and 1 Al for Ti, with its cations in a quasi-random order, stress-free: the share changes"], "method": "Plane-wave PAW DFT in VASP 6.6.1 (a patched build, r10), at 0 K and without spin, in a neutral periodic cell, Ca₂Nd₆Ti₂Al₆O₂₄. It has a cutoff of 600 eV, mostly the GW potentials, a correction for Pulay stress, and 8 k-points, moved a quarter of a step off Γ. The 4f shell of Nd is held in the core. Its cations' order is the one in that cell whose pair correlations are nearest to a random alloy's. The learned potential PET-MAD searched for distortions from 34 shaken starts, and PBEsol relaxed its lowest 3 minima and went on from the lowest. As the cell repeats, its remaining Ca and Ti atoms form endless rows of sites under 4 Å apart. Each functional relaxed the atoms and the lattice itself, and went on downhill wherever a vibration at Γ was unstable, alone or with a strain, whose stiffness was taken from the learned potential. So only distortions with this cell's period were tried. Each other phase has its own search and relaxations, in a cell and on a k-mesh of its own. HSE06's energies are for the r²SCAN+rVV10 structures, as PBEsol's on a fine k-mesh plus the hybrid's change from it on a coarse one.", "definitions": "A formula unit is that of the undoped host, CaTiO₃, with its share of any added or missing atoms. Energies have no zero-point or thermal part, and no surfaces. A cell's framework is the bonds of the cations on Ti's sites, up to 1.3 times each one's mean length. The cell counts as its phase while it keeps most of the ideal framework's bonds, gains few others, and keeps roughly its shape, so it may be tilted, distorted, or rebuilt around a dopant. Coordinations are Hoppe's effective ones. Other compounds of these elements, which weren't tried, may lie lower.", "known_errors": ["These energies have no check against measurements for such oxides.", "In four cases, finer k-meshes moved these energies by up to 1.5 meV per formula unit (6% of that difference), and HSE06's by up to 4 meV (1% of that one).", "A doped cell is one arrangement, and not an average over them. So the arrangement, and the cell's shape, can decide the sign of a change, and of a trend with the share.", "The learned potential slightly favours polar forms. Of the first 135 cells that were searched again from another seed, two ended lower, by 1 and 4 meV per formula unit. "], "a_formula_unit_could_split_into": {"perovskite CaTiO₃": 0.25, "perovskite NdAlO₃": 0.75}, "its energy over the compounds into which it could split, in meV per formula unit": {"r²SCAN+rVV10": 60.6, "PBEsol": 46.3, "LDA": 55.2, "methods_agree_on_the_sign": "yes"}, "each_phase_in_r²SCAN+rVV10": {"perovskite": {"space_group": "Pm", "a_b_c_A": [3.775, 3.76, 3.77], "volume_per_formula_unit_A3": 53.51, "mean_bond_A_and_coordination": {"Ca": [2.563, 9.3], "Nd": [2.553, 9.5], "Al": [1.899, 6.0], "Ti": [1.931, 5.9]}, "framework's_bonds": {"ideal": 48, "lost": 0, "new": 0}, "largest_shift_from_an_ideal_site_A": 0.47, "HSE06_gap_eV": 4.49}, "perovskite CaTiO₃": {"space_group": "Pnma", "a_b_c_A": [3.813, 3.813, 3.802], "volume_per_formula_unit_A3": 55.25, "mean_bond_A_and_coordination": {"Ca": [2.462, 7.7], "Ti": [1.953, 6.0]}, "framework's_bonds": {"ideal": 24, "lost": 0, "new": 0}, "largest_shift_from_an_ideal_site_A": 0.44, "HSE06_gap_eV": 3.97}, "perovskite NdAlO₃": {"space_group": "R-3c", "a_b_c_A": [3.747, 3.747, 3.746], "volume_per_formula_unit_A3": 52.6, "mean_bond_A_and_coordination": {"Nd": [2.577, 10.2], "Al": [1.89, 6.0]}, "framework's_bonds": {"ideal": 24, "lost": 0, "new": 0}, "largest_shift_from_an_ideal_site_A": 0.25, "HSE06_gap_eV": 5.61}}, "run_times": ["a search with the learned potential PET-MAD, 3 runs (20 to 40 atoms): 71 to 210 s each on 16 vCPUs (AMD EPYC).", "PBEsol relaxation in VASP, 4 runs (40 atoms): 226 to 431 s each on 32 vCPUs (AMD EPYC, Intel Xeon).", "PBEsol forces on displaced atoms in VASP, 8 runs (40 atoms): 645 to 1,449 s each on 32 vCPUs (AMD EPYC).", "r²SCAN+rVV10 relaxation in VASP (40 atoms): 1,298 s on 32 vCPUs (AMD EPYC).", "PBEsol permittivity and Born charges by perturbation theory in VASP, 2 runs (40 atoms): 1,085 to 1,351 s each on 32 vCPUs (AMD EPYC).", "r²SCAN+rVV10 forces on displaced atoms in VASP, 5 runs (40 atoms): 603 to 1,372 s each on 32 vCPUs (AMD EPYC, Intel Xeon).", "r²SCAN+rVV10 relaxation under constant forces in VASP (40 atoms): 735 s on 32 vCPUs (AMD EPYC).", "r²SCAN+rVV10 levels on a fine mesh in VASP (40 atoms): 686 s on 32 vCPUs (AMD EPYC).", "PBEsol relaxation under constant forces in VASP (40 atoms): 223 s on 32 vCPUs (AMD EPYC).", "PBEsol levels on a fine mesh in VASP, 2 runs (40 atoms): 313 to 437 s each on 32 vCPUs (AMD EPYC).", "LDA relaxation in VASP (40 atoms): 311 s on 32 vCPUs (AMD EPYC).", "LDA forces on displaced atoms in VASP, 3 runs (40 atoms): 116 to 1,272 s each on 32 vCPUs (AMD EPYC).", "LDA permittivity and Born charges by perturbation theory in VASP (40 atoms): 2,172 s on 32 vCPUs (Intel Xeon).", "LDA relaxation under constant forces in VASP (40 atoms): 150 s on 32 vCPUs (AMD EPYC).", "LDA levels on a fine mesh in VASP (40 atoms): 329 s on 32 vCPUs (AMD EPYC).", "HSE06 single point in VASP, 3 runs (20 to 40 atoms): 289 to 816 s each on 32 vCPUs (AMD EPYC).", "dielectric-dependent hybrid single point in VASP (40 atoms): 458 s on 32 vCPUs (Intel Xeon).", "PBEsol relaxation in VASP, 4 runs (20 atoms): 75 to 237 s each on 16 vCPUs (AMD EPYC, Intel Xeon).", "PBEsol forces on displaced atoms in VASP, 4 runs (20 atoms): 328 to 636 s each on 16 vCPUs (AMD EPYC).", "r²SCAN+rVV10 relaxation in VASP, 4 runs (20 atoms): 366 to 1,280 s each on 16 vCPUs (AMD EPYC).", "PBEsol permittivity and Born charges by perturbation theory in VASP, 2 runs (20 atoms): 369 to 872 s each on 16 vCPUs (AMD EPYC).", "r²SCAN+rVV10 forces on displaced atoms in VASP, 9 runs (20 atoms): 351 to 1,066 s each on 16 vCPUs (AMD EPYC, Intel Xeon).", "LDA relaxation in VASP, 3 runs (20 atoms): 141 to 432 s each on 16 vCPUs (AMD EPYC).", "LDA forces on displaced atoms in VASP, 5 runs (20 atoms): 147 to 623 s each on 16 vCPUs (AMD EPYC, Intel Xeon).", "PBEsol levels on a fine mesh in VASP, 2 runs (20 atoms): 79 to 107 s each on 16 vCPUs (AMD EPYC, Intel Xeon)."]}